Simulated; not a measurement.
{"reaction": "MoBr4 + SiH2Cl2 → MoHBr3 + SiHBrCl2", "what": "Exchange of ligands in the gas: Br on Mo changes places with H on the Si of SiH2Cl2.", "about": "One reaction of two uncharged molecules in the gas. The first is a precursor for atomic layer or chemical vapour deposition, a fragment of one or the product of its earlier exchanges, and the other a co-reactant, etchant, by-product or radical that it may meet. Such reactions run where doses overlap, and are only analogues of those on a surface. The reaction was listed by rule, so the same pair may react faster in another way, and its molecules may never have been made. Each is taken as a monomer, though some, such as BH3 and many of Al's, dimerise. Formulas show which atoms are joined, and no multiple bonds.", "method": {"program": "PySCF 2.15.1, in Gaussian basis sets with density fitting. Elements beyond Kr have scalar-relativistic core potentials, and lighter ones no relativity.", "search": "The learned potential OrbMol-v2 searched each molecule's shapes, conformers and spins. It sought the path from random guesses with the bonds half made, and by drawing the free molecules together, and followed each saddle down on both sides. Isomers of one complex are taken to interconvert freely.", "structures": "The lowest few forms of each molecule and the lowest path's saddles were relaxed in ωB97X-D3(BJ), in def2-TZVP with def2-SVP on C and H. So were that path's intermediates, and the reactants' complex and the deepest one where the potential binds them by over 34 kJ/mol, in one whole spin. That functional also gave the harmonic vibrations (by finite differences), the dipoles, the Mayer bond orders and the Hirshfeld charges, whose free atoms are spherical, spin-restricted Hartree–Fock ones.", "energies": "Single points on those structures in def2-TZVPD, with no counterpoise correction. ωB97M-V is the main method, and each molecule has the spin that is lowest in it. Open shells are unrestricted, and so is a singlet saddle, pair's complex or molecule with a partly filled d shell, where ωB97X-D3(BJ) finds that lower. Those states were tested for stability only in that functional, from which the others start. The d⁰ molecules of Cr, Ru and Os were tested too, unless a doubt says otherwise, but are taken as open shells only where all four functionals prefer that by 8 kJ/mol or more, since exact exchange favours it. Other singlet molecules are restricted and untested. r²SCAN has no exact exchange, and usually puts barriers too low. Spin–orbit coupling is left out, but for the levels of free O, OH and halogen atoms, which are from separate first-order PBE0 runs in our DFT code.", "CCSD(T)": "On restricted Hartree–Fock orbitals with a frozen core, in def2-TZVPP, plus MP2's change on going to def2-QZVPP. It isn't extrapolated to a complete basis. Transition metals' outer s and p shells, and the d shells of Ga to Br and In to I, are correlated in these valence bases with no counterpoise correction, which overbinds their saddles and complexes (by up to 26 kJ/mol, or 39%, in a few tests in MP2).", "thermal_terms": "Ideal gases at 1 bar, of rigid rotors with unscaled harmonic vibrations, each in one conformer. The entropy of modes under about 100 cm⁻¹ is damped by Grimme's formula. All the methods share these terms.", "rates": "Transition-state theory from the free reactants over each saddle, with Eckart's tunnelling. That is in series with their meeting, as hard spheres 5 Å across, and with the products' parting, by detailed balance with such a meeting (or for a single product, with its falling apart at kT/h). They're forward rates, in the limit of high pressure, with any complex in a steady state. An error of 10 kJ/mol changes one eightfold at 300 °C. The shared entropies' error can be tenfold too, and isn't in the spread."}, "known_errors": ["Against measurements on small molecules, ωB97M-V missed three of our five marks. Its reaction enthalpies are off by 7 kJ/mol on average (8%) in 27 cases with no transition metal, which passed, and by 20 (24%) in 14 with one, which missed. Its 16 rates of abstraction are off threefold on average, which passed. Its 12 other rates are off twentyfold, and their changes between like cases by 106%, which missed. The worst are its only two of transition metals: Ti(NMe2)4 with NH3 is ten million times too slow, for no known reason, and Fe(CO)4 with H2, which changes spin, 20,000 times too fast. Its 20 activation energies are off by 7 kJ/mol (42%), which missed. In that order CCSD(T), which lacks that Ti case, is off by 6%, 16%, elevenfold, eightfold and 21%. Four more cases have no calculated rate. Nearly all the rates are of silanes and germanes, and none is of Mo, W, Ru, Rh or Ir, nor of an exchange between centres, a silylation, an addition to an oxo or a transfer of O.", "In 47 random cases with a rate, most of them small, a separate search from other random starts gave one over ten times higher in 1 (2%), by 300,000 times, and over ten times lower in 2.", "DFT refines only the potential's lowest saddle for a stage, unless that fails. "], "molecules": {"MoBr4": {"spin": "triplet", "other_spins_over_it_kJ_mol": {"singlet, as one determinant that mixes spins (⟨S²⟩ is 1.00 in ωB97M-V), so the pure spin's gap can be twice this": {"ωB97M-V": 33.7, "PW6B95-D3(BJ)": 31.6, "PBE0-D3(BJ)": 34.6, "r²SCAN-D4": 41.5}}, "reacting_bonds": ["Mo–Br 2.36 Å, order 1.17"], "charges_e": ["Mo +0.49"], "dipole_D": 0.0, "symmetry_number": 12}, "SiH2Cl2": {"spin": "singlet", "reacting_bonds": ["Si–H 1.47 Å, order 0.94"], "charges_e": ["Si +0.35"], "dipole_D": 1.23, "symmetry_number": 2}, "MoHBr3": {"spin": "triplet", "other_spins_over_it_kJ_mol": {"singlet, as one determinant that mixes spins (⟨S²⟩ is 1.00 in ωB97M-V), so the pure spin's gap can be twice this": {"ωB97M-V": 38.4, "PW6B95-D3(BJ)": 34.5, "PBE0-D3(BJ)": 37.4, "r²SCAN-D4": 42.3}}, "reacting_bonds": ["Mo–H 1.65 Å, order 0.97"], "charges_e": ["Mo +0.47"], "dipole_D": 0.32, "symmetry_number": 3}, "SiHBrCl2": {"spin": "singlet", "reacting_bonds": ["Si–Br 2.19 Å, order 1.21"], "charges_e": ["Si +0.33"], "dipole_D": 0.79, "symmetry_number": 1}}, "reaction_enthalpy_at_298_K_kJ_mol": {"ωB97M-V": 22.0, "PW6B95-D3(BJ)": 37.1, "PBE0-D3(BJ)": 32.3, "r²SCAN-D4": 36.5, "CCSD(T)": 31.1, "range": "15.1 kJ/mol, 47% of their mean size", "signs": "agree"}, "of_which_zero_point_kJ_mol": -2.8, "reaction_entropy_at_298_K_J_mol_K": 24.0, "ωB97M-V_reaction_free_energy_at_1_bar_kJ_mol": {"100 °C": 12.5, "200 °C": 9.2, "300 °C": 5.7, "400 °C": 2.1}, "paths": [{"whole_spin": "triplet", "tries": 216, "path": "The lowest found. A lower one may exist.", "stages": [{"saddle_between": "the reactants' complex and an intermediate with both the old and the new bonds, by descents in DFT", "imaginary_mode_cm-1": "90i", "enthalpy_over_the_free_reactants_at_298_K_kJ_mol": {"ωB97M-V": 90.8, "PW6B95-D3(BJ)": 82.6, "PBE0-D3(BJ)": 76.1, "r²SCAN-D4": 87.9, "range": "14.7 kJ/mol, 17% of their mean size", "signs": "agree"}, "of_which_zero_point_kJ_mol": 3.1, "entropy_at_298_K_J_mol_K": -167.3, "parting": ["Mo–Br 2.45 Å, order 0.81", "Si–H 1.61 Å, order 0.49"], "forming": ["Mo–H 1.81 Å, order 0.40", "Si–Br 2.51 Å, order 0.59"], "other_bonds_between_the_two": ["Mo–Si 3.07 Å, order 0.19"], "charge_on_the_first_reactants_atoms_e": 0.1, "spin_on_them": 1.97, "structure_Å": "Mo 0.00 0.00 0.00; Br -2.07 1.14 0.03; Br 0.16 -0.73 -2.29; Br 1.96 1.47 -0.01; Br 0.13 -2.03 1.20; Cl 2.05 3.64 2.32; Si 0.91 1.91 2.23; H 0.09 0.63 1.69; H -0.40 2.51 2.53; Cl 1.78 0.71 3.61"}], "lowest_complexes_found": [{"what": "the reactants' complex", "enthalpy_over_the_free_reactants_at_298_K_kJ_mol": {"ωB97M-V": -11.2, "PW6B95-D3(BJ)": -12.7, "PBE0-D3(BJ)": -10.2, "r²SCAN-D4": -2.2, "range": "10.5 kJ/mol, 116% of their mean size", "signs": "agree"}, "entropy_at_298_K_J_mol_K": -149.2, "parting": ["Mo–Br 2.38 Å, order 1.11", "Si–H 1.47 Å, order 0.95"], "forming": ["Mo–H 3.50 Å, order 0.00", "Si–Br 3.61 Å, order 0.00"], "other_bonds_between_the_two": ["Mo–Cl 2.72 Å, order 0.33"], "charge_on_the_first_reactants_atoms_e": -0.12, "spin_on_them": 1.98}]}], "rates": {"°C": [100, 200, 300, 400], "log10_rate_constant_cm3_per_molecule_and_s": {"ωB97M-V": [-27.9, -25.1, -23.3, -22.0], "PW6B95-D3(BJ)": [-26.8, -24.2, -22.5, -21.3], "PBE0-D3(BJ)": [-25.9, -23.5, -22.0, -20.8], "r²SCAN-D4": [-27.5, -24.8, -23.0, -21.7], "range": [2.0, 1.6, 1.3, 1.2]}, "ωB97M-V_log10_chance_per_collision": [-18.3, -15.6, -13.8, -12.5], "ωB97M-V_limited_at_300_°C_by": "a saddle", "ωB97M-V_tunnelling_factor_at_the_highest_saddle": [1.0, 1.0, 1.0, 1.0]}, "doubts": ["Some of these results are doubtful; see the notes after them."], "notes_on_the_results": {"doubts": ["In DFT the triplet path stops at an intermediate, and the rest of the way wasn't followed, so a higher saddle may have been missed."]}, "run_times": ["search over shapes, conformers and spins, with the learned potential OrbMol-v2, 4 runs (5 atoms): 13 to 17 s each on 4 vCPUs (AMD EPYC, Intel Xeon).", "ωB97X-D3(BJ) relaxations and vibrations, and single points in four functionals, in PySCF, 2 runs (5 atoms): 2,593 to 6,673 s each on 16 vCPUs (AMD EPYC, Intel Xeon).", "ωB97X-D3(BJ) relaxations and vibrations, and single points in four functionals, in PySCF (5 atoms): 66 s on 4 vCPUs (AMD EPYC).", "ωB97X-D3(BJ) relaxations and vibrations, and single points in four functionals, in PySCF (5 atoms): 123 s on 8 vCPUs (AMD EPYC).", "search for a reaction's path, with the learned potential OrbMol-v2, 2 runs (10 atoms): 211 to 511 s each on 16 vCPUs (AMD EPYC).", "ωB97X-D3(BJ) saddle search and vibrations, and single points in four functionals, in PySCF (10 atoms): 11,889 s on 16 vCPUs (AMD EPYC).", "ωB97X-D3(BJ) relaxation of a complex, its vibrations, and single points in four functionals, in PySCF (10 atoms): 4,301 s on 16 vCPUs (AMD EPYC).", "CCSD(T) in a triple-zeta basis, and MP2 in that and a quadruple-zeta one, in PySCF (5 atoms): 3,244 s on 32 vCPUs (Intel Xeon).", "CCSD(T) in a triple-zeta basis, and MP2 in that and a quadruple-zeta one, in PySCF (5 atoms): 63 s on 4 vCPUs (AMD EPYC).", "CCSD(T) in a triple-zeta basis, and MP2 in that and a quadruple-zeta one, in PySCF (5 atoms): 2,844 s on 16 vCPUs (Intel Xeon).", "CCSD(T) in a triple-zeta basis, and MP2 in that and a quadruple-zeta one, in PySCF (5 atoms): 159 s on 8 vCPUs (Intel Xeon)."]}